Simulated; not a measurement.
{"material": "R-3m BaGeF₆(01-12) on R3m BaTiO₃(11-20)", "family": "junctions of semiconductors and insulators", "design": {"substrate": "BaTiO3 R3m", "film": "BaGeF6", "fit": 1}, "method": "One abrupt interface between two stoichiometric slabs in vacuum, at 0 K, with the film strained to the substrate. Indices are on the axes of each space group's standard setting. Each crystal was relaxed beforehand in r²SCAN+rVV10 in VASP. The learned potential PET-MAD ranked its faces and endings, and with D3 chose the arrangement, and but for magnetic metals and some other magnets set the film's thinning and inner displacements and each slab's far face, which DFT holds as they are. r²SCAN+rVV10 in our DFT code (PAW, 480 eV, dipole correction) relaxed up to 6 Å on each side of the interface, and the same atoms of each slab alone, for up to three pairs of endings. The values are those of the pair with the highest work of separation less the cost of its two cuts, which is the potential's less what the bare slabs gain in DFT. Band edges are those of the unstrained bulk crystals in HSE06, plus any spin–orbit shift from r²SCAN in VASP, lined up by the atoms' potentials in each slab's middle, and followed to the interface along any field there.", "check_against_measurements": {"summary": "The valence offsets were compared with published measurements on 103 pairs, whatever face was measured, and the conduction offsets on 40, many of them derived from measured gaps. They were 0.91 and 0.93 eV off (root mean square). Half of the valence offsets were within 0.38 eV, but 19 missed by over 1 eV, and the worst by 3.9 eV. Sorted afterwards, those with a face that is said to be made neutral by a partly filled plane, or with a warning of a field, did no better than predicting no change, and those with a gap of over 6 eV were about 1.2 eV off. The work and the dipole are unchecked. About a fifth of the library was added after this comparison: most of its magnets, ordered alloys and semimetals, every crystal of over 24 atoms, and those with Pr, Nd or a noble gas.", "properties": {"valence offset": {"bar": "missed, with a mean error in a change of 0.92 eV, against a bar of 0.35 and 1.76 for predicting no change", "least_change_taken_as_resolved": "0.95 eV"}, "conduction offset": {"bar": "missed, with a mean error in a change of 0.70 eV, against a bar of 0.35 and 1.42 for predicting no change", "least_change_taken_as_resolved": "0.95 eV"}}}, "warnings": ["Nothing tests whether the two crystals would react, or whether this interface could be grown. Other faces, endings or oxygen contents can give very different values."], "caution": "Some of these results are doubtful; see the notes after them.", "substrate": {"formula": "BaTiO3", "space_group": "R3m", "lattice_lengths_A": [5.654, 5.654, 6.944], "face": "(11-20)", "cells_in_the_ending": 1, "outer_planes_before_relaxing": "O, BaTiO at 1.4 Å, O₂ at 2.8 Å", "hse06_gap_eV": 3.67, "r2scan_rvv10_gap_without_spin_orbit_coupling_eV": 2.6, "spin_orbit_coupling_included": true, "bare_ionisation_energy_eV": 7.01, "bare_electron_affinity_eV": 3.35}, "film": {"formula": "BaGeF6", "space_group": "R-3m", "lattice_lengths_A": [7.271, 7.271, 7.058], "face": "(01-12)", "cells_in_the_ending": 1, "outer_planes_before_relaxing": "F, F₂ at 1.1 Å, BaGe at 1.6 Å, F₂ at 2.2 Å", "note": "The lattice lengths are the unstrained crystal's, and the bare levels the strained film's.", "hse06_gap_eV": 8.56, "r2scan_rvv10_gap_without_spin_orbit_coupling_eV": 7.0, "spin_orbit_coupling_included": true, "bare_ionisation_energy_eV": 10.59, "bare_electron_affinity_eV": 2.03}, "fit": "2 cells of BaGeF₆(01-12) on 3 of BaTiO₃(11-20), with [2-1-10] along [0001], in 68.0 Å² and 201 atoms; the film is strained by +1.8% and −4.5% in the plane and +1.0% along its normal", "values": {"valence_offset_eV": -3.73, "conduction_offset_eV": 1.16, "work_of_separation_J_per_m2": 1.05, "shortest_distance_across_A": 2.23, "interface_dipole_eV": -0.15, "alignment": "straddling (type I), with the lower conduction edge in BaTiO₃ and the higher valence edge in BaTiO₃"}, "standard_errors": {}, "definitions": {"valence_offset_eV": "The film's valence edge less the substrate's.", "conduction_offset_eV": "The film's conduction edge less the substrate's.", "work_of_separation_J_per_m2": "The energy to part the interface into two relaxed slabs, with the film still strained.", "shortest_distance_across_A": "The shortest distance between an atom of the substrate and one of the film.", "interface_dipole_eV": "How far joining raises the film's levels against the substrate's, from where a common vacuum level puts them."}, "search": ["the learned potential PET-MAD, with D3's dispersion, relaxed 32 placings, and has a work of separation of 1.19 J/m² for this one", "BaTiO₃ ends, before relaxing and in one cell of its face, in O, BaTiO at 1.4 Å, O₂ at 2.8 Å", "BaGeF₆ ends, before relaxing and in one cell of its face, in F, F₂ at 1.1 Å, BaGe at 1.6 Å, F₂ at 2.2 Å"], "other_endings": [], "bonding": "shortest distance across 2.23 Å (F–Ti, the film's atom first); contacts within 1.17 times their covalent radii and 0.7 Å of both atoms' shortest: F–Ti 2.9 per nm² at 2.23–2.29 Å, Ba–O 4.4 per nm² at 2.47–2.80 Å, F–Ba 7.4 per nm² at 2.80–2.90 Å", "structure": {"cell_A": [[4.017, 5.664, 0.0], [-7.988, 5.664, 0.0], [0.0, 0.0, 53.76]], "symbols": "O Ba Ti O O O Ba Ti O O O Ba Ti O O O Ba Ti O O O Ba Ti O O O Ba Ti O O O Ba Ti O O O Ba Ti O O O Ba Ti O O O Ba Ti O O O Ba Ti O O O Ba Ti O O O Ba Ti O O O Ba Ti O O O Ba Ti O O O Ba Ti O O O Ba Ti O O O Ba Ti O O O Ba Ti O O O Ba Ti O O O Ba Ti O O F F F Ba Ge F F F F F F Ba Ge F F F F F F Ba Ge F F F F F F Ba Ge F F F F F F Ba Ge F F F F F F Ba Ge F F F F F F Ba Ge F F F F F F Ba Ge F F F F F F Ba Ge F F F F F F Ba Ge F F F F F F Ba Ge F F F F F F Ba Ge F F F", "substrate_atoms": 105, "positions_from_the_learned_potential_A": [[-2.01, 9.9, 7.43], [-4.01, 5.64, 8.46], [-1.98, 8.7, 8.68], [-0.03, 8.33, 8.6], [-2.02, 9.82, 10.09], [-2.03, 6.91, 9.94], [0.02, 8.49, 11.46], [-1.93, 5.74, 11.4], [-4.06, 5.61, 11.4], [-2.02, 7.0, 12.82], [-2.02, 9.83, 12.86], [-3.99, 5.66, 14.25], [-1.94, 8.55, 14.25], [-0.05, 8.44, 14.25], [-2.02, 9.83, 15.65], [-2.02, 7.0, 15.68], [0.02, 8.49, 17.08], [-1.95, 5.72, 17.08], [-4.05, 5.6, 17.08], [-2.02, 7.0, 18.48], [-2.02, 9.83, 18.51], [-3.99, 5.66, 19.91], [-1.94, 8.55, 19.91], [-0.05, 8.44, 19.91], [-2.02, 9.85, 21.28], [-2.03, 7.04, 21.32], [0.03, 8.48, 22.69], [-1.93, 5.77, 22.74], [-4.07, 5.63, 22.7], [-2.04, 6.95, 24.16], [-1.99, 9.87, 24.07], [-3.93, 5.72, 25.76], [-1.89, 8.72, 25.55], [-0.04, 8.35, 25.45], [-5.9, 4.32, 26.75], [1.98, 4.23, 7.43], [4.0, 5.64, 8.46], [2.0, 3.03, 8.68], [-4.03, 8.33, 8.6], [1.97, 4.16, 10.09], [-6.03, 6.91, 9.94], [-3.98, 8.49, 11.46], [-5.93, 5.74, 11.4], [3.94, 5.61, 11.4], [-6.03, 7.0, 12.82], [1.97, 4.17, 12.86], [-3.97, 11.33, 14.25], [-5.94, 8.55, 14.25], [-4.05, 8.44, 14.25], [1.97, 4.17, 15.65], [-6.03, 7.0, 15.68], [-3.98, 8.49, 17.08], [-5.95, 5.72, 17.08], [3.95, 5.6, 17.08], [-6.03, 7.0, 18.48], [1.97, 4.17, 18.51], [-3.97, 11.33, 19.91], [-5.94, 8.55, 19.91], [-4.05, 8.44, 19.91], [1.97, 4.15, 21.29], [-6.03, 7.0, 21.32], [-3.98, 8.51, 22.74], [-5.91, 5.69, 22.7], [3.94, 5.62, 22.77], [-6.0, 7.03, 24.11], [1.93, 4.25, 24.16], [-3.94, 11.31, 25.62], [-5.91, 8.31, 25.51], [-4.02, 8.47, 25.51], [-6.11, 7.16, 26.83], [-2.03, 4.23, 7.43], [-0.0, 5.64, 8.46], [-2.0, 3.03, 8.68], [-0.04, 2.67, 8.6], [-2.03, 4.16, 10.09], [1.97, 6.91, 9.94], [0.0, 2.82, 11.46], [2.07, 5.74, 11.4], [-0.06, 5.61, 11.4], [1.98, 7.0, 12.82], [-2.03, 4.17, 12.86], [0.01, 5.66, 14.25], [-1.95, 2.89, 14.25], [-0.06, 2.77, 14.25], [-2.03, 4.17, 15.65], [1.98, 7.0, 15.68], [0.0, 2.83, 17.08], [2.05, 5.72, 17.08], [-0.05, 5.6, 17.08], [1.98, 7.0, 18.48], [-2.03, 4.17, 18.51], [0.01, 5.66, 19.91], [-1.95, 2.89, 19.91], [-0.06, 2.77, 19.91], [-2.04, 4.18, 21.25], [1.97, 7.02, 21.35], [0.02, 2.82, 22.69], [2.06, 5.68, 22.84], [-0.07, 5.63, 22.73], [1.95, 6.95, 24.23], [-2.06, 4.22, 24.05], [-0.05, 5.61, 25.67], [-1.98, 2.99, 25.37], [-0.11, 2.77, 25.45], [-2.14, 4.02, 26.81], [0.14, 1.51, 46.33], [-1.5, 4.34, 45.34], [0.95, 7.78, 45.34], [0.89, 5.23, 44.57], [-7.14, 6.68, 44.83], [-0.82, 0.68, 44.09], [0.6, 2.7, 44.1], [-5.11, 9.49, 43.18], [-6.5, 6.23, 43.19], [1.14, 6.57, 42.12], [-0.28, 4.56, 42.12], [-0.5, 1.97, 41.62], [-4.52, 9.07, 41.52], [1.81, 3.08, 40.94], [3.22, 5.09, 40.95], [-6.49, 6.21, 40.09], [0.08, 5.82, 39.88], [-0.25, 3.31, 39.01], [-1.7, 1.3, 39.01], [2.08, 4.4, 38.43], [-1.93, 2.98, 38.43], [-7.6, 5.49, 37.85], [-6.14, 7.49, 37.85], [0.08, 5.81, 36.99], [-1.36, 2.59, 36.77], [2.32, 5.74, 35.9], [0.87, 3.73, 35.9], [0.63, 1.16, 35.32], [0.65, 5.41, 35.32], [-5.02, 7.92, 34.74], [-3.57, 9.92, 34.74], [-1.36, 2.57, 33.88], [1.21, 5.02, 33.66], [0.9, 2.5, 32.81], [-0.52, 0.47, 32.76], [-4.77, 9.23, 32.22], [-0.76, 2.17, 32.23], [-2.43, 1.86, 31.64], [-0.95, 3.86, 31.63], [1.44, 5.17, 30.46], [-0.15, 1.75, 30.58], [3.35, 5.44, 28.7], [-5.6, 8.79, 29.42], [-2.25, 3.22, 29.19], [1.73, 4.66, 28.78], [0.17, 3.9, 28.51], [1.12, 6.26, 28.13], [2.05, 4.27, 26.97], [-3.86, 4.35, 46.33], [-5.49, 7.17, 45.34], [-3.04, 10.62, 45.34], [-3.1, 8.07, 44.57], [-3.15, 3.84, 44.83], [-4.82, 3.52, 44.09], [-3.39, 5.53, 44.1], [-1.11, 6.65, 43.18], [-2.51, 3.39, 43.19], [-2.86, 9.4, 42.12], [-4.27, 7.4, 42.12], [-4.5, 4.8, 41.62], [-0.52, 6.24, 41.52], [-2.19, 5.91, 40.94], [-0.77, 7.92, 40.95], [-2.49, 3.37, 40.09], [-3.91, 8.65, 39.88], [-4.25, 6.14, 39.01], [-5.7, 4.13, 39.01], [-1.92, 7.23, 38.43], [-5.92, 5.81, 38.43], [-3.6, 2.65, 37.85], [-2.15, 4.66, 37.85], [-3.91, 8.64, 36.99], [-5.36, 5.42, 36.77], [-1.67, 8.57, 35.9], [-3.12, 6.56, 35.9], [-3.36, 3.99, 35.32], [-3.35, 8.24, 35.32], [-1.03, 5.08, 34.74], [0.43, 7.09, 34.74], [-5.36, 5.4, 33.88], [-2.78, 7.85, 33.66], [-3.11, 5.36, 32.83], [-4.48, 3.32, 32.78], [-0.76, 6.42, 32.26], [-4.76, 5.01, 32.24], [-6.39, 4.55, 31.6], [-5.12, 6.67, 31.65], [-2.75, 7.47, 30.77], [-4.09, 4.67, 30.61], [-0.71, 8.14, 29.35], [-1.49, 5.81, 29.43], [-6.18, 5.95, 29.14], [-2.29, 7.37, 29.03], [-3.74, 6.42, 28.53], [-3.07, 8.93, 28.81], [-1.86, 7.2, 27.21]], "relaxed_positions_A": [[-2.01, 9.9, 7.43], [-4.01, 5.64, 8.46], [-1.98, 8.7, 8.68], [-0.03, 8.33, 8.6], [-2.02, 9.82, 10.09], [-2.03, 6.91, 9.94], [0.02, 8.49, 11.46], [-1.93, 5.74, 11.4], [-4.06, 5.61, 11.4], [-2.02, 7.0, 12.82], [-2.02, 9.83, 12.86], [-3.99, 5.66, 14.25], [-1.94, 8.55, 14.25], [-0.05, 8.44, 14.25], [-2.02, 9.83, 15.65], [-2.02, 7.0, 15.68], [0.02, 8.49, 17.08], [-1.95, 5.72, 17.08], [-4.05, 5.6, 17.08], [-2.02, 7.0, 18.48], [-2.02, 9.83, 18.51], [-3.99, 5.66, 19.91], [-1.94, 8.55, 19.91], [-0.05, 8.44, 19.91], [-2.02, 9.86, 21.3], [-2.03, 7.04, 21.34], [0.02, 8.47, 22.7], [-1.93, 5.76, 22.74], [-4.07, 5.62, 22.71], [-2.04, 6.94, 24.17], [-1.98, 9.87, 24.1], [-3.93, 5.71, 25.73], [-1.89, 8.71, 25.55], [-0.04, 8.34, 25.46], [-5.9, 4.3, 26.78], [1.98, 4.23, 7.43], [4.0, 5.64, 8.46], [2.0, 3.03, 8.68], [-4.03, 8.33, 8.6], [1.97, 4.16, 10.09], [-6.03, 6.91, 9.94], [-3.98, 8.49, 11.46], [-5.93, 5.74, 11.4], [3.94, 5.61, 11.4], [-6.03, 7.0, 12.82], [1.97, 4.17, 12.86], [-3.97, 11.33, 14.25], [-5.94, 8.55, 14.25], [-4.05, 8.44, 14.25], [1.97, 4.17, 15.65], [-6.03, 7.0, 15.68], [-3.98, 8.49, 17.08], [-5.95, 5.72, 17.08], [3.95, 5.6, 17.08], [-6.03, 7.0, 18.48], [1.97, 4.17, 18.51], [-3.97, 11.33, 19.91], [-5.94, 8.55, 19.91], [-4.05, 8.44, 19.91], [1.98, 4.15, 21.31], [-6.03, 7.0, 21.33], [-3.98, 8.5, 22.74], [-5.91, 5.68, 22.68], [3.95, 5.62, 22.78], [-6.0, 7.03, 24.12], [1.94, 4.25, 24.19], [-3.94, 11.3, 25.58], [-5.91, 8.31, 25.51], [-4.01, 8.46, 25.52], [-6.12, 7.17, 26.84], [-2.03, 4.23, 7.43], [-0.0, 5.64, 8.46], [-2.0, 3.03, 8.68], [-0.04, 2.67, 8.6], [-2.03, 4.16, 10.09], [1.97, 6.91, 9.94], [0.0, 2.82, 11.46], [2.07, 5.74, 11.4], [-0.06, 5.61, 11.4], [1.98, 7.0, 12.82], [-2.03, 4.17, 12.86], [0.01, 5.66, 14.25], [-1.95, 2.89, 14.25], [-0.06, 2.77, 14.25], [-2.03, 4.17, 15.65], [1.98, 7.0, 15.68], [0.0, 2.83, 17.08], [2.05, 5.72, 17.08], [-0.05, 5.6, 17.08], [1.98, 7.0, 18.48], [-2.03, 4.17, 18.51], [0.01, 5.66, 19.91], [-1.95, 2.89, 19.91], [-0.06, 2.77, 19.91], [-2.04, 4.18, 21.27], [1.98, 7.01, 21.38], [0.02, 2.82, 22.7], [2.06, 5.67, 22.82], [-0.07, 5.62, 22.74], [1.95, 6.95, 24.25], [-2.06, 4.21, 24.07], [-0.04, 5.61, 25.64], [-1.98, 2.97, 25.37], [-0.12, 2.77, 25.46], [-2.14, 4.03, 26.82], [0.12, 1.51, 46.32], [-1.51, 4.33, 45.33], [0.94, 7.78, 45.33], [0.88, 5.23, 44.55], [-7.16, 6.67, 44.81], [-0.83, 0.68, 44.08], [0.59, 2.69, 44.09], [-5.12, 9.48, 43.16], [-6.51, 6.22, 43.17], [1.12, 6.56, 42.11], [-0.29, 4.56, 42.11], [-0.52, 1.96, 41.61], [-4.53, 9.06, 41.5], [1.8, 3.07, 40.93], [3.21, 5.08, 40.94], [-6.5, 6.2, 40.08], [0.07, 5.81, 39.87], [-0.27, 3.3, 39.0], [-1.72, 1.29, 39.0], [2.07, 4.39, 38.42], [-1.94, 2.97, 38.42], [-7.61, 5.48, 37.84], [-6.15, 7.49, 37.84], [0.07, 5.8, 36.97], [-1.37, 2.58, 36.76], [2.31, 5.73, 35.89], [0.86, 3.73, 35.89], [0.62, 1.16, 35.31], [0.63, 5.41, 35.31], [-5.04, 7.91, 34.73], [-3.58, 9.92, 34.73], [-1.38, 2.57, 33.86], [1.2, 5.01, 33.65], [0.89, 2.5, 32.83], [-0.52, 0.46, 32.78], [-4.77, 9.22, 32.13], [-0.76, 2.16, 32.22], [-2.43, 1.83, 31.65], [-0.97, 3.85, 31.65], [1.38, 5.12, 30.51], [-0.13, 1.74, 30.59], [3.31, 5.42, 28.83], [-5.63, 8.77, 29.46], [-2.28, 3.21, 29.15], [1.7, 4.64, 28.81], [0.15, 3.87, 28.54], [1.08, 6.25, 28.19], [2.07, 4.28, 27.02], [-3.87, 4.34, 46.32], [-5.5, 7.16, 45.33], [-3.06, 10.61, 45.33], [-3.11, 8.06, 44.55], [-3.16, 3.84, 44.81], [-4.83, 3.51, 44.08], [-3.4, 5.52, 44.09], [-1.13, 6.65, 43.16], [-2.52, 3.39, 43.17], [-2.87, 9.4, 42.11], [-4.29, 7.39, 42.11], [-4.51, 4.79, 41.61], [-0.53, 6.23, 41.5], [-2.2, 5.9, 40.93], [-0.78, 7.91, 40.94], [-2.51, 3.37, 40.08], [-3.93, 8.65, 39.87], [-4.26, 6.14, 39.0], [-5.71, 4.13, 39.0], [-1.93, 7.22, 38.42], [-5.93, 5.81, 38.42], [-3.62, 2.65, 37.84], [-2.16, 4.65, 37.84], [-3.93, 8.63, 36.97], [-5.37, 5.41, 36.76], [-1.69, 8.57, 35.89], [-3.14, 6.56, 35.89], [-3.37, 3.99, 35.31], [-3.36, 8.24, 35.31], [-1.04, 5.08, 34.73], [0.41, 7.08, 34.73], [-5.37, 5.4, 33.86], [-2.8, 7.84, 33.65], [-3.12, 5.36, 32.85], [-4.48, 3.31, 32.79], [-0.77, 6.41, 32.19], [-4.77, 4.99, 32.23], [-6.39, 4.52, 31.61], [-5.14, 6.66, 31.66], [-2.8, 7.43, 30.79], [-4.07, 4.66, 30.62], [-0.74, 8.11, 29.45], [-1.51, 5.78, 29.48], [-6.19, 5.91, 29.06], [-2.3, 7.35, 29.04], [-3.74, 6.39, 28.55], [-3.08, 8.9, 28.86], [-1.83, 7.19, 27.26]], "largest_force_eV_per_A": 0.06}, "notes_on_the_results": {"known_limit": "An outer plane is only partly filled on BaGeF₆(01-12) (which keeps F of a plane of F₂) and BaTiO₃(11-20) (which keeps O of a plane of O₂). Such a face's bare levels may be far from a real surface's, and so may the line-up where the crystals hardly bond. The comparison with measurements didn't count these among its partly filled polar planes.", "warnings": ["The joined cell has rearranged, moving an atom of O in BaTiO₃ by 2.7 Å, and another search could end elsewhere."]}, "run_times": ["structure search with the learned potential PET-MAD and D3 (201 atoms): 973 s on 16 vCPUs (AMD EPYC).", "r²SCAN+rVV10 potentials and edges of a bulk crystal in our DFT code, 2 runs (5 to 8 atoms): 5 to 8 s each on 16 vCPUs (AMD EPYC, Intel Xeon).", "HSE06 band edges of a bulk crystal in our DFT code, 2 runs (5 to 8 atoms): 6 to 10 s each on 16 vCPUs (AMD EPYC, Intel Xeon).", "r²SCAN+rVV10 relaxation of a slab in our DFT code, 3 runs (96 to 201 atoms): 60 to 371 s each on 16 vCPUs (AMD EPYC, Intel Xeon).", "r²SCAN+rVV10 single point of a slab in our DFT code, 3 runs (96 to 201 atoms): 71 to 258 s each on 16 vCPUs (AMD EPYC, Intel Xeon)."]}